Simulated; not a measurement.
{"subject": "Segregation of Ni to the Σ5 (001) twist boundary of Rh (fcc)", "series": ["Guests at the Σ5 (001) twist boundary of Rh (fcc), in which the guest changes", "Ni at the grain boundaries of Rh (fcc), in which the boundary changes", "Ni at the Σ5 (001) twist boundary of fcc metals, in which the host changes"], "method": "Plane-wave PAW r²SCAN, at a cutoff of 480 eV, with no spin–orbit coupling, zero-point energy or entropy. The periodic cell has 150 sites and one guest for every 0.72 nm² of the boundary, 8.5 Å from its images. Its size is fixed, and its second boundary, whose atoms are held, is 13.6 Å away. The learned potential PET-MAD proposed forms at the boundary from 35 starts. r²SCAN relaxed 11 of those forms, mostly the likeliest to be lowest. The perfect crystal, in a cell of 108 sites, was searched likewise. The starts had the guest both on sites and in holes, and an atom that it replaces goes to the perfect crystal. The boundary has more symmetry than the whole cell, so some of the forms that were relaxed may be near copies. Only the lowest of any that match is listed. A guest beside a vacancy wasn't tried, and a large one may lie lower there. Relaxations ran to 0.015 eV/Å, looser than the program's default, on 5 k-points with a Gaussian smearing of 0.25 eV. Each energy is a single point on 27 k-points, at a smearing of 0.15 eV, with a search for lower electronic states, extrapolated to no smearing. In those the program solves a few k-points and interpolates to the rest, which isn't its default, and the search's trials take a coarser mesh. The other cells' meshes are about as dense. The other methods are such single points on r²SCAN's lowest structures, scaled to their own volume of Rh: PBEsol (360 eV, lengths × 0.9943) and RPBE (360 eV, lengths × 1.0142). Neighbours are an element's atoms up to 1.25 times as far as its nearest. A segregation energy is a form's energy less that of the guest's lowest form in the perfect crystal, so a negative one means that the boundary binds it. Whether the guest would dissolve or precipitate isn't tested.", "known_errors": "In our tests on 14 cases in metals, twice the area moved the lowest segregation energy by 0.04 eV on average (6% of the mean size, and at most 0.20 eV), and the change in the work of separation by 0.05 eV on average (5% of the mean size, and at most 0.39 eV). Harder searches on other potentials found a form over 0.05 eV lower, in the bulk or at the boundary, in none of 40 random cases, and on the faces in 1 of 40.", "lab_check": "This sort missed its lab check, of segregation energies in metals. Differences between guests' enthalpies in one metal were off by 0.43 eV, or 139% of their measured size. The median of three of our higher-energy boundaries stood for a polycrystal. Ours is the lowest site's energy at 0 K, while a measurement is made hot, and averages over many sites.", "clean_boundary": {"method": "r²SCAN", "crystal": "fcc", "sigma": 5, "disorientation_deg": 36.87, "energy_J_m2": 1.203, "excess_volume_A": 0.25, "work_of_separation_J_m2": 4.09, "roomiest_hole_radius_A": 2.0, "roomiest_hole_radius_in_the_bulk_A": 1.9, "repeat_in_coincidence_cells": 1, "found_by": "A search of 1,241 trials on interatomic potentials, ranked by the learned PET-MAD, varied the grains' slide, the boundary's number of atoms and its repeat, at the crystal's composition. r²SCAN relaxed the lowest candidates, and this is the lowest of those that ended soundly, or the simplest that ties with it. Another form lies within 3% of its energy."}, "in_the_perfect_crystal": [{"form": "in place of Rh", "r²SCAN": {"site_without_the_guest": {"neighbours": "12 Rh at a mean 2.69 Å", "Voronoi_volume_A3": 13.7}, "guest_to_neighbours_A": {"Rh": [2.67, 2.67, 2.67, 2.67, 2.67, 2.67, 2.67, 2.67, 2.67, 2.67, 2.67, 2.67]}, "guest_Voronoi_volume_A3": 13.4, "largest_move_of_the_host_A": 0.02, "guest_Bader_charge_e": 0.26, "guest_Hirshfeld_moment_muB": 0.87}, "PBEsol": {"guest_Hirshfeld_moment_muB": 0.0}, "RPBE": {"guest_Hirshfeld_moment_muB": 0.0}}], "at_the_boundary": [{"form": "in place of Rh, 3.0 Å from the plane (the tightest site)", "r²SCAN": {"site_without_the_guest": {"neighbours": "12 Rh at a mean 2.67 Å", "Voronoi_volume_A3": 13.5}, "guest_to_neighbours_A": {"Rh": [2.62, 2.62, 2.62, 2.62, 2.63, 2.63, 2.63, 2.63, 2.69, 2.69, 2.69, 2.69]}, "guest_Voronoi_volume_A3": 13.1, "largest_move_of_the_host_A": 0.05, "guest_Bader_charge_e": 0.23, "guest_Hirshfeld_moment_muB": 0.68, "segregation_energy_eV": -0.15}, "PBEsol": {"guest_Hirshfeld_moment_muB": 0.0}, "RPBE": {"guest_Hirshfeld_moment_muB": 0.0}}, {"form": "in place of Rh, 1.1 Å from the plane", "r²SCAN": {"site_without_the_guest": {"neighbours": "10 Rh at a mean 2.66 Å", "Voronoi_volume_A3": 14.5}, "guest_to_neighbours_A": {"Rh": [2.43, 2.59, 2.6, 2.6, 2.62, 2.62, 2.62, 2.67, 2.71, 2.74]}, "guest_Voronoi_volume_A3": 14.0, "largest_move_of_the_host_A": 0.08, "guest_Bader_charge_e": 0.21, "guest_Hirshfeld_moment_muB": 0.69, "segregation_energy_eV": -0.13}}, {"form": "in place of Rh, 0.9 Å from the plane (the roomiest site)", "r²SCAN": {"site_without_the_guest": {"neighbours": "12 Rh at a mean 2.77 Å", "Voronoi_volume_A3": 15.3}, "guest_to_neighbours_A": {"Rh": [2.71, 2.71, 2.71, 2.71, 2.74, 2.74, 2.75, 2.75, 2.79, 2.79, 2.8, 2.8]}, "guest_Voronoi_volume_A3": 15.1, "largest_move_of_the_host_A": 0.02, "guest_Bader_charge_e": 0.26, "guest_Hirshfeld_moment_muB": 0.87, "segregation_energy_eV": 0.06}}], "lowest_form": {"segregation_energy_eV": {"r²SCAN": -0.15, "PBEsol": -0.18, "RPBE": -0.15}, "agreement": "The methods agree on the sign. In r²SCAN, PBEsol and RPBE the boundary binds the guest. They span 0.03 eV, or 17% of the largest."}, "cohesion": {"method": "The cell is parted at the weakest cut that was found for the clean boundary (others may be as weak) by 13 Å of vacuum, with a dipole correction, and relaxed. The change in the work of separation is the guest's energy on the faces less that in its lowest form at the boundary (Rice and Wang's measure), so a positive one strengthens it and a negative one embrittles it. This is ideal brittle parting, with no plasticity, and it matters only as far as the guest gathers there. r²SCAN relaxed 3 of the potential's forms on the faces.", "lab_check": "This sort passed its lab check, of the sign of a guest's effect on cohesion in metals. Most of those measurements are loose, and the size of the change is unchecked.", "with_the_guest_in_its_lowest_form_on_or_just_under_either_face": {"form": "in place of Rh, in the outermost plane of a face", "r²SCAN": {"site_without_the_guest": {"neighbours": "8 Rh at a mean 2.66 Å"}, "guest_to_neighbours_A": {"Rh": [2.55, 2.55, 2.55, 2.55, 2.67, 2.67, 2.67, 2.67]}, "largest_move_of_the_host_A": 0.02, "guest_Bader_charge_e": 0.17, "guest_Hirshfeld_moment_muB": 0.73, "change_in_work_function_eV": -0.03, "segregation_energy_eV": -0.17}, "PBEsol": {"guest_Hirshfeld_moment_muB": 0.0}, "RPBE": {"guest_Hirshfeld_moment_muB": 0.0}, "change_in_work_of_separation_eV_per_guest": {"r²SCAN": -0.02, "PBEsol": -0.07, "RPBE": -0.05}, "at_this_coverage": {"r²SCAN": {"J_m2": 0.0, "percent_of_the_clean_work": -0.1}}, "agreement": "In PBEsol it lowers the work of separation of the boundary. In r²SCAN and RPBE the value is within 0.05 eV of zero. They span 0.05 eV, or 71% of the largest."}, "with_the_guest_left_where_that_cut_finds_it": "That cut misses the guest, which stays 1.8 Å under a face."}, "structure": {"about": "The lowest form at the boundary, relaxed in r²SCAN, in Å, from the guest outwards. The boundary is normal to z.", "cell": [[6.009, 6.009, 0.0], [-6.009, 6.009, 0.0], [-1.795, 2.99, 29.013]], "atoms": "Ni 0.00 0.00 0.00; Rh -1.75 -0.58 -1.86; Rh 0.58 -1.75 -1.86; Rh 1.75 0.58 -1.86; Rh -0.58 1.75 -1.87; Rh 0.60 -1.80 1.82; Rh 1.80 0.60 1.82; Rh -0.60 1.80 1.82; Rh -1.80 -0.60 1.82; Rh 2.40 -1.21 -0.07; Rh -2.40 1.21 -0.07; Rh 1.21 2.40 -0.07; Rh -1.21 -2.40 -0.07; Rh 0.00 0.00 3.73; Rh -1.22 3.60 -0.08; Rh 1.22 -3.60 -0.08; Rh 3.60 1.22 -0.08; Rh -3.60 -1.22 -0.08; Rh 0.00 0.01 -3.94; Rh 1.20 2.40 3.73; Rh -1.20 -2.40 3.73; Rh 2.40 -1.20 3.73; Rh -2.40 1.20 3.73; Rh 4.20 -0.60 1.83; Rh -4.20 0.61 1.83; Rh 0.60 4.20 1.83; Rh -0.60 -4.20 1.84; Rh -3.00 3.00 1.83; Rh 3.01 3.00 1.84; Rh -4.21 0.57 -1.90; Rh 4.22 -0.57 -1.90; Rh 0.57 4.22 -1.90; Rh -0.57 -4.22 -1.90; Rh 3.00 -3.00 -2.13; Rh -3.01 -3.00 -2.13; Rh 1.21 -2.42 -4.16; Rh 2.42 1.22 -4.16; Rh -2.44 -1.20 -4.16; Rh -1.22 2.44 -4.16; Rh -3.61 -1.20 3.73; Rh 1.20 -3.61 3.73; Rh -1.20 3.61 3.73; Rh 3.61 1.20 3.73; Rh -1.22 -3.57 -4.18; Rh 3.58 -1.21 -4.18; Rh -3.59 1.23 -4.18; Rh 1.22 3.60 -4.19; Rh 0.60 -1.80 5.63; Rh -1.80 -0.60 5.63; Rh 1.80 0.59 5.63; Rh -0.60 1.81 5.63; Rh 0.00 -6.01 -0.04; Rh -0.60 -1.78 -5.99; Rh 1.79 -0.59 -5.99; Rh 0.59 1.80 -5.99; Rh -1.79 0.61 -5.99; Rh -0.61 -4.20 5.63; Rh 3.00 3.00 5.63; Rh 0.61 4.21 5.63; Rh -4.21 0.60 5.63; Rh -3.01 3.00 5.63; Rh 4.21 -0.60 5.63; Rh 0.00 6.01 3.73; Rh 0.00 -6.00 -3.94; Rh 0.59 -4.21 -6.00; Rh 4.21 0.61 -6.00; Rh -4.22 -0.59 -6.00; Rh -0.60 4.23 -6.00; Rh 3.00 -3.00 -6.03; Rh -3.01 -3.00 -6.03; Rh 0.00 0.01 7.53; Rh -0.01 0.01 -7.91; Rh 1.20 2.40 7.53; Rh -2.41 1.20 7.53; Rh -1.21 -2.41 7.53; Rh 2.41 -1.20 7.53; Rh 1.19 -2.39 -7.91; Rh -2.41 -1.18 -7.91; Rh -1.20 2.41 -7.91; Rh 2.40 1.20 -7.91; Rh -3.60 -1.20 7.53; Rh 3.60 1.20 7.53; Rh -1.21 3.60 7.53; Rh 3.60 -1.19 -7.91; Rh -1.20 -3.60 -7.91; Rh 1.19 3.62 -7.91; Rh -4.81 2.40 7.53; Rh 2.40 -4.80 -7.92; Rh 0.60 -1.80 9.41; Rh -0.61 1.80 9.45; Rh -1.81 -0.59 9.45; Rh 1.82 0.61 9.45; Rh 0.00 6.02 7.53; Rh -0.01 -6.00 -7.91; Rh -0.61 -1.79 -9.81; Rh 1.79 -0.60 -9.81; Rh -1.81 0.61 -9.81; Rh 0.60 1.82 -9.81; Rh 0.60 4.21 9.41; Rh -4.20 0.61 9.45; Rh -3.00 2.99 9.45; Rh 3.01 2.99 9.45; Rh -0.61 -4.21 9.45; Rh 0.60 -4.19 -9.81; Rh 4.20 0.61 -9.81; Rh -3.00 -3.00 -9.82; Rh 3.01 -3.00 -9.82; Rh -4.22 -0.60 -9.81; Rh -1.81 5.42 9.45; Rh 0.02 -0.01 11.27; Rh 5.40 -1.79 -9.81; Rh -1.19 -2.38 11.27; Rh 2.39 -1.22 11.27; Rh 1.18 2.42 11.27; Rh 0.00 0.02 -11.71; Rh -2.40 1.20 11.52; Rh -1.19 3.63 11.27; Rh -3.62 -1.22 11.27; Rh 2.40 1.21 -11.72; Rh 1.21 -2.40 -11.72; Rh -1.21 2.40 -11.72; Rh -2.42 -1.19 -11.72; Rh 3.61 1.20 11.52; Rh 3.59 -1.19 -11.72; Rh -1.21 -3.60 -11.72; Rh 1.20 3.61 -11.72; Rh -4.83 2.42 11.27; Rh 0.02 6.00 11.27; Rh 2.40 -4.80 -11.72; Rh 0.00 -5.99 -11.71; Rh 0.60 -1.81 13.31; Rh -0.61 0.62 13.56; Rh -0.60 -1.79 -13.59; Rh 1.80 -0.58 -13.63; Rh 0.61 1.81 -13.63; Rh -1.82 0.61 -13.63; Rh 1.82 1.78 13.56; Rh -2.98 -0.59 13.56; Rh 3.03 -0.59 13.56; Rh 0.60 4.20 13.31; Rh -1.82 2.98 13.56; Rh -1.82 -3.03 13.56; Rh 4.19 0.61 -13.63; Rh 0.61 -4.20 -13.63; Rh -4.21 -0.58 -13.63; Rh 3.00 -3.01 -13.63; Rh -3.01 -3.01 -13.63; Rh -4.19 1.78 13.56; Rh 5.40 -1.79 -13.59; Rh -0.61 6.63 13.56"}, "run_times": ["relaxations with the learned potential PET-MAD, which propose the guest's sites, 3 runs (108 to 150 atoms): 94 to 203 s each on 16 vCPUs (AMD EPYC, Intel Xeon).", "r²SCAN relaxation, 3 runs (108 to 109 atoms): 153 to 916 s each on 8 vCPUs (AMD EPYC).", "r²SCAN single point, with a search for lower electronic states, in the DFT code (108 atoms): 36 s on one H200.", "r²SCAN single point, with a search for lower electronic states, in the DFT code, 2 runs (108 to 150 atoms): 611 to 1,223 s each on 16 vCPUs (AMD EPYC).", "PBEsol stresses of the perfect crystal, for its lattice, in the DFT code (1 atoms): 6 s on 16 vCPUs (AMD EPYC).", "PBEsol single point, with a search for lower electronic states, in the DFT code (108 atoms): 27 s on one H200.", "PBEsol single point, with a search for lower electronic states, in the DFT code (108 atoms): 264 s on 8 vCPUs (AMD EPYC).", "RPBE stresses of the perfect crystal, for its lattice, in the DFT code (1 atoms): 5 s on 16 vCPUs (AMD EPYC).", "RPBE single point, with a search for lower electronic states, in the DFT code (108 atoms): 28 s on one H200.", "RPBE single point, with a search for lower electronic states, in the DFT code (108 atoms): 424 s on 8 vCPUs (AMD EPYC).", "r²SCAN relaxation, 13 runs (150 atoms): 320 to 1,991 s each on 16 vCPUs (AMD EPYC, Intel Xeon).", "r²SCAN relaxation, 5 runs (150 to 151 atoms): 11 to 72 s each on one H100.", "r²SCAN single point, with a search for lower electronic states, in the DFT code, 9 runs (150 atoms): 64 to 100 s each on one H100.", "PBEsol single point, with a search for lower electronic states, in the DFT code, 3 runs (150 atoms): 32 to 43 s each on one H100.", "PBEsol single point, with a search for lower electronic states, in the DFT code, 2 runs (150 atoms): 487 to 1,022 s each on 16 vCPUs (AMD EPYC, Intel Xeon).", "RPBE single point, with a search for lower electronic states, in the DFT code, 3 runs (150 atoms): 31 to 76 s each on one H100.", "RPBE single point, with a search for lower electronic states, in the DFT code, 2 runs (150 atoms): 597 to 714 s each on 16 vCPUs (AMD EPYC, AMD EPYC 9R45).", "r²SCAN single point, with a search for lower electronic states, in the DFT code, in which at least one calculation stopped for want of memory: 141 s on 16 vCPUs (Intel Xeon).", "r²SCAN single point, with a search for lower electronic states, in the DFT code (150 atoms): 2,201 s on 32 vCPUs (Intel Xeon)."]}